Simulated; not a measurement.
{"material": "Fm-3m NiSi₂(111) on Fm-3m Ba₂MgWO₆(111)", "family": "metals on semiconductors and insulators", "design": {"substrate": "Ba2MgWO6", "film": "NiSi2", "fit": 1}, "method": "One abrupt interface between two stoichiometric slabs in vacuum, at 0 K, with the film strained to the substrate. Indices are on the axes of each space group's standard setting. Each crystal was relaxed beforehand in r²SCAN+rVV10 in VASP. The learned potential PET-MAD ranked its faces and endings, and with D3 chose the arrangement, and but for magnetic metals and some other magnets set the film's thinning and inner displacements and each slab's far face, which DFT holds as they are. r²SCAN+rVV10 in our DFT code (PAW, 480 eV, dipole correction) relaxed up to 6 Å on each side of the interface, and the same atoms of each slab alone, for up to three pairs of endings. The values are those of the pair with the highest work of separation less the cost of its two cuts, which is the potential's less what the bare slabs gain in DFT. Band edges are those of the unstrained bulk crystals in HSE06, plus any spin–orbit shift from r²SCAN in VASP, lined up by the atoms' potentials in each slab's middle, and followed to the interface along any field there.", "check_against_measurements": {"summary": "The barriers were compared with published measurements on 249 pairs, whatever face was measured and with a pair's two barriers related by its measured gap, and were 0.45 eV off for electrons and 0.53 for holes (root mean square), with the largest misses on wide gaps. Their differences between two substrates under one metal beat predicting none, though for electrons only narrowly without the gaps of over 5 eV, but those between two metals on one substrate didn't: they were 0.44 eV off against 0.38, though 70% of those measured at 0.2 eV or more had the right sign. The works were compared with those of 62 pairs, mostly from liquid drops on ceramics or glass and then raised by 28% (the median by which the solid metals' calculated surface energies exceed their liquids' measured surface tensions), and were 0.76 J/m² too high on average, most of all on nitrides, SiC and diamond, and their differences were worse than predicting none (1.04 against 0.54 J/m²). The dipole is unchecked. Where two metals' barriers were calculated to differ by 0.65 eV or more, the measured difference was typically a third of that, so a ranking of metals is the calculation's, and may not hold in real contacts. The 25 electron barriers that were calculated at 0.6 eV or less, with 1.5 eV or more for holes, were 0.5 eV too low on average. About a fifth of the library was added after this comparison: most of its magnets, ordered alloys and semimetals, every crystal of over 24 atoms, and those with Pr, Nd or a noble gas. Eleven electron barriers with those metals, seven of them Cr's, were then 0.77 eV off, or 0.43 without Cr on BN, which was 2.2 eV too low. Three more were stopped unfinished.", "properties": {"electron barrier": {"bar": "missed, with an error in a change of substrate of 0.63 eV, against a bar of 0.40 and 1.31 for predicting no change", "least_change_taken_as_resolved": "0.65 eV"}, "hole barrier": {"bar": "missed, with an error in a change of substrate of 0.80 eV, against a bar of 0.40 and 1.71 for predicting no change", "least_change_taken_as_resolved": "0.8 eV"}}, "failed": {"a barrier's change between two metals on one substrate": "an error of 0.44 eV, against a bar of 0.40 and 0.38 for predicting no change", "work of separation": "an error in a change of 1.04 J/m², against a bar of 0.45 and 0.54 for predicting no change"}}, "known_limit": "Against measurements of liquid metals on crystals with a gap, this method's works of separation did worse than predicting no change. They are those of ideal, clean faces, and can be many times the measured ones, above all on diamond, SiC and nitrides. Our DFT code often warns that a k-mesh, which is shifted off Γ, lacks the crystal's symmetry. For 107 bulk crystals with that warning, the HSE06 gaps were within 0.1 eV of VASP's. Its effect on the slabs is untested.", "warnings": ["Nothing tests how far the two crystals would react in time, or whether this interface could be grown. Other faces, endings or oxygen contents can give very different values."], "caution": "Some of these results are doubtful; see the notes after them.", "substrate": {"formula": "Ba2MgWO6", "space_group": "Fm-3m", "lattice_lengths_A": [8.076, 8.076, 8.076], "face": "(111)", "cells_in_the_ending": 2, "outer_planes_before_relaxing": "Mg, Ba₂O₆ at 1.2 Å, W₂ at 2.3 Å", "on_the_relaxed_bare_face": "each element's outermost atom lies at a depth of 0.0 Å for Mg, 0.6 Å for O, 0.7 Å for Ba and 1.8 Å for W", "hse06_gap_eV": 4.29, "r2scan_rvv10_gap_without_spin_orbit_coupling_eV": 3.31, "spin_orbit_coupling_included": true, "bare_ionisation_energy_eV": 5.01, "bare_electron_affinity_eV": 0.72}, "film": {"formula": "NiSi2", "space_group": "Fm-3m", "lattice_lengths_A": [5.375, 5.375, 5.375], "face": "(111)", "cells_in_the_ending": 1, "outer_planes_before_relaxing": "Si, Ni at 0.8 Å, Si at 1.6 Å", "on_the_relaxed_bare_face": "each element's outermost atom lies at a depth of 0.0 Å for Si and 0.7 Å for Ni", "note": "The lattice lengths are the unstrained crystal's, and the bare levels the strained film's.", "bare_work_function_eV": 4.66}, "fit": "9 cells of NiSi₂(111) on 4 of Ba₂MgWO₆(111), with [1-10] along [10-1], in 113.0 Å² and 268 atoms; the film is strained by +0.2% and +0.2% in the plane and +0.0% along its normal", "values": {"electron_barrier_eV": 0.63, "hole_barrier_eV": 3.66, "work_of_separation_J_per_m2": 1.1, "shortest_distance_across_A": 1.7, "interface_dipole_eV": 3.31}, "standard_errors": {}, "definitions": {"electron_barrier_eV": "The substrate's conduction edge less the Fermi level.", "hole_barrier_eV": "The Fermi level less the substrate's valence edge.", "work_of_separation_J_per_m2": "The energy to part the interface into two relaxed slabs, with the film still strained.", "shortest_distance_across_A": "The shortest distance between an atom of the substrate and one of the film.", "interface_dipole_eV": "How far joining raises the film's levels against the substrate's, from where a common vacuum level puts them."}, "search": ["the learned potential PET-MAD, with D3's dispersion, relaxed 32 placings, and has a work of separation of 1.27 J/m² for this one", "Ba₂MgWO₆(111) is made neutral by a partly filled outer plane, and ends, before relaxing and in 2 cells of its face, in Mg, Ba₂O₆ at 1.2 Å, W₂ at 2.3 Å", "NiSi₂ ends, before relaxing and in one cell of its face, in Si, Ni at 0.8 Å, Si at 1.6 Å"], "other_endings": [], "bonding": "shortest distance across 1.70 Å (Si–O, the film's atom first); contacts within 1.17 times their covalent radii and 0.7 Å of both atoms' shortest: Si–O 2.7 per nm² at 1.70 Å, Si–Mg 1.8 per nm² at 2.54 Å, Ni–Mg 1.8 per nm² at 2.81 Å, Si–Ba 3.5 per nm² at 3.15–3.47 Å, Ni–Ba 5.3 per nm² at 3.52–3.88 Å", "structure": {"cell_A": [[-11.421, 0.0, 0.0], [5.71, -9.891, 0.0], [0.0, 0.0, 44.8]], "symbols": "Mg Ba Ba O O O O O O W W O O O O O O Ba Ba Mg Mg Ba Ba O O O O O O W W O O O O O O Ba Ba Mg Mg Ba Ba O O O O O O W W O O O O O O Ba Ba Mg Mg Ba Ba O O O O O O W W O O O O O O Ba Ba Mg Mg Ba Ba O O O O O O W W O O O O O O Ba Ba Mg Mg Ba Ba O O O O O O W W O O O O O O Ba Ba Mg Mg Ba Ba O O O O O O W W O O O O O O Ba Ba Mg Mg Ba Ba O O O O O O W W O O O O O O Ba Ba Mg Si Ni Si Si Ni Si Si Ni Si Si Ni Si Si Ni Si Si Ni Si Si Ni Si Si Ni Si Si Ni Si Si Ni Si Si Ni Si Si Ni Si Si Ni Si Si Ni Si Si Ni Si Si Ni Si Si Ni Si Si Ni Si Si Ni Si Si Ni Si Si Ni Si Si Ni Si Si Ni Si Si Ni Si Si Ni Si Si Ni Si Si Ni Si Si Ni Si Si Ni Si Si Ni Si Si Ni Si Si Ni Si Si Ni Si Si Ni Si Si Ni Si Si Ni Si", "substrate_atoms": 160, "positions_from_the_learned_potential_A": [[-0.0, -6.6, 7.2], [-8.43, -4.87, 7.85], [-3.0, -5.03, 7.97], [-4.2, -7.46, 7.98], [-5.71, -4.86, 7.98], [-1.51, -7.47, 7.82], [-1.34, -2.52, 7.77], [-0.0, -4.84, 7.77], [1.35, -2.52, 7.92], [-5.75, -3.32, 8.98], [0.04, -3.28, 8.94], [-4.31, -4.06, 10.13], [-2.81, -6.65, 10.13], [-4.23, -9.04, 10.15], [1.35, -4.12, 10.07], [-0.04, -1.72, 10.07], [-1.38, -4.1, 10.05], [-0.02, -6.61, 10.29], [-5.7, -6.59, 10.13], [-8.56, -4.94, 11.34], [-2.86, -4.95, 11.32], [-5.71, -3.3, 12.51], [-0.0, -3.3, 12.51], [-1.36, -5.81, 12.56], [-2.86, -3.22, 12.56], [1.36, -5.81, 12.56], [-7.08, -5.81, 12.56], [-5.71, -8.17, 12.56], [-4.35, -5.81, 12.56], [0.0, -6.59, 13.68], [-5.71, -6.59, 13.68], [-1.49, -2.44, 14.79], [-0.0, -5.02, 14.79], [-1.36, -7.38, 14.79], [-4.35, -7.38, 14.79], [-5.71, -5.02, 14.79], [-7.08, -7.38, 14.79], [-8.57, -4.95, 14.84], [-2.86, -4.95, 14.84], [-2.86, -8.24, 16.01], [0.0, -3.3, 16.01], [0.0, -6.59, 17.17], [-5.71, -6.59, 17.17], [1.49, -4.16, 17.22], [0.0, -1.58, 17.22], [-4.35, -9.1, 17.22], [-4.22, -4.16, 17.22], [-2.86, -6.52, 17.22], [-1.49, -4.16, 17.22], [-8.57, -4.95, 18.34], [-2.86, -4.95, 18.34], [-7.2, -5.73, 19.45], [-5.71, -8.31, 19.45], [1.49, -5.73, 19.45], [-1.49, -5.73, 19.45], [-2.86, -3.37, 19.45], [-4.22, -5.73, 19.45], [-2.86, -8.24, 19.5], [0.0, -3.3, 19.5], [0.01, -6.59, 20.68], [-5.72, -6.6, 20.67], [-8.55, -4.94, 21.82], [-2.86, -5.02, 21.76], [-4.23, -7.44, 21.82], [-5.8, -4.86, 22.09], [-1.47, -7.44, 21.8], [-1.39, -2.53, 21.83], [0.12, -4.88, 22.0], [1.39, -2.6, 22.0], [-2.87, -8.25, 22.99], [-0.16, -3.21, 23.01], [-4.2, -4.05, 24.07], [-2.83, -6.64, 23.97], [-4.19, -9.01, 23.97], [1.2, -3.93, 24.78], [-0.07, -1.7, 24.01], [-1.41, -4.13, 24.04], [0.11, -6.53, 24.05], [-5.77, -6.7, 24.13], [-2.83, -5.08, 25.04], [-2.86, -1.65, 7.2], [-5.58, -9.82, 7.85], [-5.85, -0.08, 7.97], [-7.06, -2.51, 7.98], [-2.85, -9.8, 7.98], [-4.36, -2.52, 7.82], [1.51, -7.47, 7.77], [2.85, -9.79, 7.77], [4.2, -7.46, 7.92], [-2.89, -8.26, 8.98], [2.89, -8.22, 8.94], [-1.45, -9.01, 10.13], [-5.67, -1.7, 10.13], [-7.08, -4.09, 10.15], [4.21, -9.07, 10.07], [2.82, -6.67, 10.07], [1.47, -9.04, 10.05], [-2.87, -1.66, 10.29], [-8.56, -1.64, 10.13], [-5.71, -9.89, 11.34], [-5.71, -0.0, 11.32], [-2.86, -8.24, 12.51], [2.86, -8.24, 12.51], [-4.22, -0.86, 12.56], [-0.0, -8.17, 12.56], [-1.49, -0.86, 12.56], [-9.93, -0.86, 12.56], [-8.57, -3.22, 12.56], [-7.2, -0.86, 12.56], [-2.86, -1.65, 13.68], [-8.57, -1.65, 13.68], [1.36, -7.38, 14.79], [-2.86, -0.07, 14.79], [-4.22, -2.44, 14.79], [-7.2, -2.44, 14.79], [-8.57, -0.07, 14.79], [-9.93, -2.44, 14.79], [-11.42, -0.0, 14.84], [-5.71, -0.0, 14.84], [-5.71, -3.3, 16.01], [2.86, -8.24, 16.01], [-2.86, -1.65, 17.17], [-8.57, -1.65, 17.17], [4.35, -9.1, 17.22], [2.86, -6.52, 17.22], [-7.2, -4.16, 17.22], [-1.36, -9.1, 17.22], [-5.71, -1.58, 17.22], [1.36, -9.1, 17.22], [-11.42, -0.0, 18.34], [-5.71, -0.0, 18.34], [-10.06, -0.79, 19.45], [-8.57, -3.37, 19.45], [-1.36, -0.79, 19.45], [-4.35, -0.79, 19.45], [0.0, -8.31, 19.45], [-7.08, -0.79, 19.45], [-5.71, -3.3, 19.5], [2.86, -8.24, 19.5], [-2.87, -1.65, 20.62], [-8.58, -1.65, 20.67], [-5.66, -9.86, 21.86], [-0.07, -9.86, 21.76], [-7.11, -2.59, 22.1], [-2.85, -9.84, 21.82], [-4.35, -2.51, 21.87], [1.55, -7.35, 22.0], [2.82, -9.83, 21.83], [4.16, -7.39, 22.0], [-5.56, -3.21, 23.09], [2.85, -8.43, 23.01], [-1.46, -9.02, 23.97], [-5.61, -1.61, 24.07], [-6.73, -3.89, 24.8], [4.2, -9.1, 24.01], [2.91, -6.89, 24.79], [1.43, -9.05, 24.04], [-2.75, -1.59, 24.55], [-8.69, -1.64, 24.13], [-0.11, -9.81, 25.05], [-4.52, -4.81, 37.6], [-2.62, -5.91, 36.84], [-2.62, -3.71, 36.12], [-2.61, -5.91, 34.55], [-2.61, -3.71, 33.76], [-4.52, -4.81, 33.01], [-2.62, -3.71, 31.45], [-4.54, -4.82, 30.71], [-2.62, -5.89, 29.97], [-4.58, -4.82, 28.35], [-2.62, -5.88, 27.71], [-2.62, -3.67, 27.13], [-8.33, -4.81, 37.6], [-6.42, -5.91, 36.84], [-6.42, -3.71, 36.12], [-6.42, -5.91, 34.55], [-6.42, -3.71, 33.76], [-8.32, -4.81, 33.01], [-6.44, -3.72, 31.45], [-8.33, -4.81, 30.69], [-6.46, -5.9, 29.84], [-8.35, -4.82, 28.19], [-6.47, -5.92, 27.54], [-6.57, -3.8, 26.46], [-0.71, -4.81, 37.6], [1.19, -5.91, 36.84], [1.19, -3.71, 36.12], [1.19, -5.91, 34.55], [1.19, -3.71, 33.76], [-0.71, -4.81, 33.01], [1.2, -3.72, 31.44], [-0.7, -4.81, 30.7], [1.21, -5.9, 29.86], [-0.67, -4.79, 28.34], [1.18, -5.91, 27.57], [1.18, -3.81, 26.44], [-6.42, -1.51, 37.6], [-4.52, -2.61, 36.84], [-4.52, -0.41, 36.12], [-4.52, -2.61, 34.55], [-4.52, -0.42, 33.76], [-6.42, -1.52, 33.01], [-4.52, -0.42, 31.45], [-6.44, -1.53, 30.71], [-4.55, -2.63, 29.94], [-6.47, -1.56, 28.35], [-4.59, -2.65, 27.68], [-4.48, -0.43, 27.13], [-10.23, -1.51, 37.6], [-8.33, -2.61, 36.84], [-8.33, -0.41, 36.12], [-8.32, -2.61, 34.55], [-8.32, -0.42, 33.76], [-10.23, -1.52, 33.01], [-8.33, -0.42, 31.45], [-10.21, -1.52, 30.7], [-8.34, -2.65, 29.84], [-10.2, -1.52, 28.33], [-8.36, -2.64, 27.54], [-8.31, -0.38, 27.02], [-2.62, -1.51, 37.6], [-0.71, -2.61, 36.84], [-0.71, -0.41, 36.12], [-0.71, -2.61, 34.55], [-0.71, -0.42, 33.76], [-2.61, -1.52, 33.01], [-0.71, -0.41, 31.44], [-2.61, -1.51, 30.69], [-0.68, -2.62, 29.91], [-2.59, -1.5, 28.38], [-0.66, -2.59, 27.63], [-0.65, -0.37, 26.96], [-2.62, -8.1, 37.6], [-0.71, -9.2, 36.84], [-0.71, -7.01, 36.12], [-0.71, -9.21, 34.55], [-0.71, -7.01, 33.76], [-2.61, -8.11, 33.01], [-0.7, -7.0, 31.45], [-2.61, -8.11, 30.72], [-0.7, -9.22, 29.97], [-2.6, -8.09, 28.42], [-0.69, -9.22, 27.71], [-0.76, -7.03, 27.04], [-6.42, -8.1, 37.6], [-4.52, -9.2, 36.84], [-4.52, -7.01, 36.12], [-4.52, -9.21, 34.55], [-4.52, -7.01, 33.76], [-6.42, -8.11, 33.01], [-4.53, -7.01, 31.45], [-6.42, -8.09, 30.7], [-4.53, -9.21, 29.96], [-6.41, -8.08, 28.34], [-4.48, -9.18, 27.72], [-4.48, -7.01, 27.02], [1.19, -8.1, 37.6], [3.09, -9.2, 36.84], [3.09, -7.01, 36.12], [3.1, -9.21, 34.55], [3.1, -7.01, 33.76], [1.19, -8.11, 33.01], [3.1, -7.0, 31.44], [1.2, -8.1, 30.7], [3.11, -9.18, 29.91], [1.23, -8.08, 28.34], [3.14, -9.17, 27.63], [3.0, -6.96, 26.44]], "relaxed_positions_A": [[-0.0, -6.6, 7.2], [-8.43, -4.87, 7.85], [-3.0, -5.03, 7.97], [-4.2, -7.46, 7.98], [-5.71, -4.86, 7.98], [-1.51, -7.47, 7.82], [-1.34, -2.52, 7.77], [-0.0, -4.84, 7.77], [1.35, -2.52, 7.92], [-5.75, -3.32, 8.98], [0.04, -3.28, 8.94], [-4.31, -4.06, 10.13], [-2.81, -6.65, 10.13], [-4.23, -9.04, 10.15], [1.35, -4.12, 10.07], [-0.04, -1.72, 10.07], [-1.38, -4.1, 10.05], [-0.02, -6.61, 10.29], [-5.7, -6.59, 10.13], [-8.56, -4.94, 11.34], [-2.86, -4.95, 11.32], [-5.71, -3.3, 12.51], [0.0, -3.3, 12.51], [-1.36, -5.81, 12.56], [-2.86, -3.22, 12.56], [1.36, -5.81, 12.56], [-7.08, -5.81, 12.56], [-5.71, -8.17, 12.56], [-4.35, -5.81, 12.56], [0.0, -6.59, 13.68], [-5.71, -6.59, 13.68], [-1.49, -2.44, 14.79], [0.0, -5.02, 14.79], [-1.36, -7.38, 14.79], [-4.35, -7.38, 14.79], [-5.71, -5.02, 14.79], [-7.08, -7.38, 14.79], [-8.57, -4.95, 14.84], [-2.86, -4.95, 14.84], [-2.86, -8.24, 16.01], [0.0, -3.3, 16.01], [0.0, -6.59, 17.17], [-5.71, -6.59, 17.17], [1.49, -4.16, 17.22], [0.0, -1.58, 17.22], [-4.35, -9.1, 17.22], [-4.22, -4.16, 17.22], [-2.86, -6.52, 17.22], [-1.49, -4.16, 17.22], [-8.57, -4.95, 18.34], [-2.86, -4.95, 18.34], [-7.2, -5.73, 19.45], [-5.71, -8.31, 19.45], [1.49, -5.73, 19.45], [-1.49, -5.73, 19.45], [-2.86, -3.37, 19.45], [-4.22, -5.73, 19.45], [-2.86, -8.24, 19.5], [0.0, -3.3, 19.5], [0.02, -6.58, 20.69], [-5.73, -6.6, 20.7], [-8.56, -4.94, 21.87], [-2.86, -5.01, 21.77], [-4.23, -7.44, 21.8], [-5.81, -4.87, 22.06], [-1.47, -7.44, 21.79], [-1.4, -2.54, 21.85], [0.11, -4.87, 21.97], [1.39, -2.6, 21.98], [-2.87, -8.25, 22.98], [-0.14, -3.22, 23.03], [-4.21, -4.07, 24.04], [-2.83, -6.65, 23.97], [-4.19, -9.01, 23.96], [1.2, -3.93, 24.7], [-0.07, -1.69, 23.99], [-1.42, -4.14, 24.03], [0.09, -6.54, 24.04], [-5.76, -6.73, 24.12], [-2.85, -5.08, 25.04], [-2.86, -1.65, 7.2], [-5.58, -9.82, 7.85], [-5.85, -0.08, 7.97], [-7.06, -2.51, 7.98], [-2.85, -9.8, 7.98], [-4.36, -2.52, 7.82], [1.51, -7.47, 7.77], [2.85, -9.79, 7.77], [4.2, -7.46, 7.92], [-2.89, -8.26, 8.98], [2.89, -8.22, 8.94], [-1.45, -9.01, 10.13], [-5.67, -1.7, 10.13], [-7.08, -4.09, 10.15], [4.21, -9.07, 10.07], [2.82, -6.67, 10.07], [1.47, -9.04, 10.05], [-2.87, -1.66, 10.29], [-8.56, -1.64, 10.13], [-5.71, -9.89, 11.34], [-5.71, -0.0, 11.32], [-2.86, -8.24, 12.51], [2.86, -8.24, 12.51], [-4.22, -0.86, 12.56], [0.0, -8.17, 12.56], [-1.49, -0.86, 12.56], [-9.93, -0.86, 12.56], [-8.57, -3.22, 12.56], [-7.2, -0.86, 12.56], [-2.86, -1.65, 13.68], [-8.57, -1.65, 13.68], [1.36, -7.38, 14.79], [-2.86, -0.07, 14.79], [-4.22, -2.44, 14.79], [-7.2, -2.44, 14.79], [-8.57, -0.07, 14.79], [-9.93, -2.44, 14.79], [-11.42, 0.0, 14.84], [-5.71, 0.0, 14.84], [-5.71, -3.3, 16.01], [2.86, -8.24, 16.01], [-2.86, -1.65, 17.17], [-8.57, -1.65, 17.17], [4.35, -9.1, 17.22], [2.86, -6.52, 17.22], [-7.2, -4.16, 17.22], [-1.36, -9.1, 17.22], [-5.71, -1.58, 17.22], [1.36, -9.1, 17.22], [-11.42, 0.0, 18.34], [-5.71, 0.0, 18.34], [-10.06, -0.79, 19.45], [-8.57, -3.37, 19.45], [-1.36, -0.79, 19.45], [-4.35, -0.79, 19.45], [0.0, -8.31, 19.45], [-7.08, -0.79, 19.45], [-5.71, -3.3, 19.5], [2.86, -8.24, 19.5], [-2.87, -1.66, 20.65], [-8.58, -1.66, 20.7], [-5.66, -9.87, 21.86], [-0.06, -9.86, 21.77], [-7.12, -2.6, 22.06], [-2.84, -9.83, 21.8], [-4.36, -2.52, 21.87], [1.55, -7.36, 21.97], [2.81, -9.83, 21.85], [4.15, -7.39, 21.98], [-5.59, -3.23, 23.09], [2.85, -8.4, 23.03], [-1.46, -9.02, 23.97], [-5.63, -1.62, 24.04], [-6.75, -3.9, 24.72], [4.21, -9.11, 23.99], [2.91, -6.9, 24.7], [1.41, -9.05, 24.03], [-2.76, -1.6, 24.5], [-8.71, -1.62, 24.12], [-0.11, -9.83, 25.04], [-4.54, -4.77, 37.6], [-2.64, -5.87, 36.84], [-2.64, -3.67, 36.12], [-2.63, -5.87, 34.55], [-2.63, -3.68, 33.76], [-4.54, -4.78, 33.01], [-2.61, -3.69, 31.44], [-4.54, -4.8, 30.69], [-2.61, -5.88, 29.97], [-4.58, -4.8, 28.32], [-2.59, -5.87, 27.72], [-2.59, -3.66, 27.14], [-8.35, -4.77, 37.6], [-6.44, -5.87, 36.84], [-6.44, -3.67, 36.12], [-6.44, -5.87, 34.55], [-6.44, -3.68, 33.76], [-8.34, -4.78, 33.01], [-6.44, -3.7, 31.45], [-8.32, -4.79, 30.66], [-6.45, -5.88, 29.8], [-8.33, -4.81, 28.17], [-6.46, -5.9, 27.47], [-6.58, -3.8, 26.4], [-0.73, -4.77, 37.6], [1.17, -5.87, 36.84], [1.17, -3.67, 36.12], [1.18, -5.87, 34.55], [1.17, -3.68, 33.76], [-0.73, -4.78, 33.01], [1.21, -3.69, 31.44], [-0.69, -4.79, 30.68], [1.23, -5.88, 29.82], [-0.62, -4.77, 28.31], [1.22, -5.9, 27.51], [1.2, -3.81, 26.39], [-6.44, -1.47, 37.6], [-4.54, -2.57, 36.84], [-4.54, -0.37, 36.12], [-4.53, -2.58, 34.55], [-4.54, -0.38, 33.76], [-6.44, -1.48, 33.01], [-4.51, -0.4, 31.44], [-6.44, -1.51, 30.69], [-4.54, -2.61, 29.91], [-6.44, -1.58, 28.32], [-4.55, -2.63, 27.65], [-4.47, -0.41, 27.14], [-10.25, -1.47, 37.6], [-8.35, -2.57, 36.84], [-8.35, -0.37, 36.12], [-8.34, -2.58, 34.55], [-8.34, -0.38, 33.76], [-10.25, -1.48, 33.01], [-8.32, -0.4, 31.46], [-10.2, -1.5, 30.68], [-8.33, -2.64, 29.8], [-10.18, -1.53, 28.3], [-8.34, -2.65, 27.47], [-8.28, -0.37, 27.03], [-2.64, -1.47, 37.6], [-0.73, -2.57, 36.84], [-0.73, -0.37, 36.12], [-0.73, -2.58, 34.55], [-0.73, -0.38, 33.76], [-2.63, -1.48, 33.01], [-0.7, -0.39, 31.44], [-2.6, -1.5, 30.67], [-0.66, -2.6, 29.88], [-2.55, -1.48, 28.35], [-0.63, -2.58, 27.59], [-0.62, -0.36, 26.94], [-2.64, -8.06, 37.6], [-0.73, -9.16, 36.84], [-0.73, -6.97, 36.12], [-0.73, -9.17, 34.55], [-0.73, -6.97, 33.76], [-2.63, -8.07, 33.01], [-0.69, -6.98, 31.45], [-2.6, -8.09, 30.72], [-0.69, -9.2, 29.97], [-2.57, -8.09, 28.4], [-0.67, -9.21, 27.72], [-0.74, -7.02, 27.04], [-6.44, -8.06, 37.6], [-4.54, -9.16, 36.84], [-4.54, -6.97, 36.12], [-4.53, -9.17, 34.55], [-4.54, -6.97, 33.76], [-6.44, -8.07, 33.01], [-4.52, -6.99, 31.46], [-6.4, -8.07, 30.68], [-4.51, -9.19, 29.94], [-6.4, -8.06, 28.3], [-4.46, -9.17, 27.69], [-4.46, -6.99, 27.02], [1.17, -8.06, 37.6], [3.07, -9.16, 36.84], [3.08, -6.97, 36.12], [3.08, -9.17, 34.55], [3.08, -6.97, 33.76], [1.17, -8.07, 33.01], [3.11, -6.98, 31.44], [1.21, -8.08, 30.68], [3.12, -9.15, 29.88], [1.27, -8.05, 28.31], [3.17, -9.15, 27.59], [3.02, -6.95, 26.39]], "largest_force_eV_per_A": 0.055}, "notes_on_the_results": {"warnings": ["Ba₂MgWO₆'s bare levels, and so the dipole, are those of its partly filled plane, and may be far from a real surface's. So may the line-up, where the crystals hardly bond."]}, "run_times": ["structure search with the learned potential PET-MAD and D3 (268 atoms): 627 s on 16 vCPUs (Intel Xeon).", "r²SCAN+rVV10 potentials and edges of a bulk crystal in our DFT code (10 atoms): 14 s on 16 vCPUs (AMD EPYC).", "HSE06 band edges of a bulk crystal in our DFT code (10 atoms): 14 s on 16 vCPUs (AMD EPYC).", "r²SCAN+rVV10 relaxation of a slab in our DFT code, 3 runs (108 to 268 atoms): 76 to 2,002 s each on 16 vCPUs (AMD EPYC, Intel Xeon).", "r²SCAN+rVV10 single point of a slab in our DFT code (268 atoms): 424 s on 60 vCPUs (Intel Xeon).", "r²SCAN+rVV10 single point of a slab in our DFT code, 2 runs (108 to 160 atoms): 129 to 251 s each on 16 vCPUs (AMD EPYC)."]}